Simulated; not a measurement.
{"material": "Pnma BeAl₂O₄(100) on Pmc2₁ AlInN₂(110) [wurtzite (10-10)]", "family": "junctions of semiconductors and insulators", "design": {"substrate": "AlInN2", "film": "BeAl2O4", "fit": 1}, "method": "One abrupt interface between two stoichiometric slabs in vacuum, at 0 K, with the film strained to the substrate. Indices are on the axes of each space group's standard setting. Each crystal was relaxed beforehand in r²SCAN+rVV10 in VASP. The learned potential PET-MAD ranked its faces and endings, and with D3 chose the arrangement, and but for magnetic metals and some other magnets set the film's thinning and inner displacements and each slab's far face, which DFT holds as they are. r²SCAN+rVV10 in our DFT code (PAW, 480 eV, dipole correction) relaxed up to 6 Å on each side of the interface, and the same atoms of each slab alone, for up to three pairs of endings. The values are those of the pair with the highest work of separation less the cost of its two cuts, which is the potential's less what the bare slabs gain in DFT. Band edges are those of the unstrained bulk crystals in HSE06, plus any spin–orbit shift from r²SCAN in VASP, lined up by the atoms' potentials in each slab's middle, and followed to the interface along any field there.", "check_against_measurements": {"summary": "The valence offsets were compared with published measurements on 103 pairs, whatever face was measured, and the conduction offsets on 40, many of them derived from measured gaps. They were 0.91 and 0.93 eV off (root mean square). Half of the valence offsets were within 0.38 eV, but 19 missed by over 1 eV, and the worst by 3.9 eV. Sorted afterwards, those with a face that is said to be made neutral by a partly filled plane, or with a warning of a field, did no better than predicting no change, and those with a gap of over 6 eV were about 1.2 eV off. The work and the dipole are unchecked. About a fifth of the library was added after this comparison: most of its magnets, ordered alloys and semimetals, every crystal of over 24 atoms, and those with Pr, Nd or a noble gas.", "properties": {"valence offset": {"bar": "missed, with a mean error in a change of 0.92 eV, against a bar of 0.35 and 1.76 for predicting no change", "least_change_taken_as_resolved": "0.95 eV"}, "conduction offset": {"bar": "missed, with a mean error in a change of 0.70 eV, against a bar of 0.35 and 1.42 for predicting no change", "least_change_taken_as_resolved": "0.95 eV"}}}, "warnings": ["AlInN₂ is a small ordered cell, which stands for a crystal whose mixed atoms are usually disordered. Its gap and band edges may differ from a random one's by a few tenths of an eV.", "Only those faces of BeAl₂O₄ that have small cells were tried, so it may have one of lower energy.", "Nothing tests how far the two crystals would react in time, or whether this interface could be grown. Other faces, endings or oxygen contents can give very different values."], "substrate": {"formula": "AlInN2", "space_group": "Pmc2_1", "lattice_lengths_A": [3.288, 5.762, 5.368], "face": "(110)", "cells_in_the_ending": 1, "outer_planes_before_relaxing": "AlInN₂, AlInN₂ at 1.0 Å, AlInN₂ at 2.9 Å", "on_the_relaxed_bare_face": "each element's outermost atom lies at a depth of 0.0 Å for N, 0.0 Å for In and 0.3 Å for Al", "hse06_gap_eV": 2.51, "r2scan_rvv10_gap_without_spin_orbit_coupling_eV": 1.75, "spin_orbit_coupling_included": true, "bare_ionisation_energy_eV": 6.1, "bare_electron_affinity_eV": 3.59}, "film": {"formula": "BeAl2O4", "space_group": "Pnma", "lattice_lengths_A": [9.377, 5.46, 4.415], "face": "(100)", "cells_in_the_ending": 1, "outer_planes_before_relaxing": "Al, O₂ at 0.6 Å, BeO₂ at 1.4 Å, Al₂ at 2.1 Å", "on_the_relaxed_bare_face": "each element's outermost atom lies at a depth of 0.0 Å for Al, 0.0 Å for O and 0.6 Å for Be", "note": "The lattice lengths are the unstrained crystal's, and the bare levels the strained film's.", "hse06_gap_eV": 8.41, "r2scan_rvv10_gap_without_spin_orbit_coupling_eV": 7.38, "spin_orbit_coupling_included": false, "bare_ionisation_energy_eV": 7.31, "bare_electron_affinity_eV": -1.1}, "fit": "3 cells of BeAl₂O₄(100) on 2 of AlInN₂(110), with [010] along [001], in 71.2 Å² and 280 atoms; the film is strained by +0.2% and −1.7% in the plane and +0.5% along its normal", "values": {"valence_offset_eV": -1.51, "conduction_offset_eV": 4.38, "work_of_separation_J_per_m2": 2.84, "shortest_distance_across_A": 1.85, "interface_dipole_eV": -0.3, "alignment": "straddling (type I), with the lower conduction edge in AlInN₂ and the higher valence edge in AlInN₂"}, "standard_errors": {}, "definitions": {"valence_offset_eV": "The film's valence edge less the substrate's.", "conduction_offset_eV": "The film's conduction edge less the substrate's.", "work_of_separation_J_per_m2": "The energy to part the interface into two relaxed slabs, with the film still strained.", "shortest_distance_across_A": "The shortest distance between an atom of the substrate and one of the film.", "interface_dipole_eV": "How far joining raises the film's levels against the substrate's, from where a common vacuum level puts them."}, "search": ["the learned potential PET-MAD, with D3's dispersion, relaxed 32 placings, and has a work of separation of 2.81 J/m² for this one", "AlInN₂ ends, before relaxing and in one cell of its face, in AlInN₂, AlInN₂ at 1.0 Å, AlInN₂ at 2.9 Å", "BeAl₂O₄ ends, before relaxing and in one cell of its face, in Al, O₂ at 0.6 Å, BeO₂ at 1.4 Å, Al₂ at 2.1 Å", "AlInN₂'s indices are on its ordered cell's axes, and its (110) is the (10-10) face of its parent wurtzite"], "other_endings": [], "bonding": "shortest distance across 1.85 Å (Al–N, the film's atom first); contacts within 1.17 times their covalent radii and 0.7 Å of both atoms' shortest: Al–N 5.6 per nm² at 1.85–2.05 Å, O–Al 1.4 per nm² at 1.93 Å, O–In 4.2 per nm² at 2.22–2.36 Å, Al–Al 1.4 per nm² at 2.57 Å, Be–In 1.4 per nm² at 2.73 Å", "structure": {"cell_A": [[5.368, 0.0, 0.0], [0.0, 13.268, 0.0], [0.0, 0.0, 50.4]], "symbols": "N In Al N N Al In N N In Al N N Al In N N In Al N N Al In N N In Al N N Al In N N In Al N N Al In N N In Al N N Al In N N In Al N N Al In N N In Al N N Al In N N In Al N N Al In N N In Al N N Al In N N In Al N N Al In N N In Al N N Al In N N In Al N N Al In N N In Al N N Al In N Al O O Be O O Al Al O O Be O O Al Al O O Be O O Al Al O O Be O O Al Al O O Be O O Al Al O O Be O O Al Al O O Be O O Al Al O O Be O O Al Al O O Be O O Al Al O O Be O O Al Al O O Be O O Al Al O O Be O O Al Al O O Be O O Al Al O O Be O O Al Al O O Be O O Al Al O O Be O O Al Al O O Be O O Al Al O O Be O O Al Al O O Be O O Al Al O O Be O O Al Al O O Be O O Al Al O O Be O O Al Al O O Be O O Al Al O O Be O O Al", "substrate_atoms": 112, "positions_from_the_learned_potential_A": [[4.82, 4.43, 6.62], [2.78, 4.37, 6.65], [2.8, 0.99, 6.92], [4.52, 0.83, 6.61], [1.85, 6.12, 7.35], [5.33, 6.02, 7.42], [5.32, 2.57, 7.41], [2.12, 2.56, 7.58], [4.87, 6.08, 9.34], [2.69, 5.98, 9.41], [2.7, 2.61, 9.45], [4.57, 2.47, 9.47], [1.89, 1.12, 10.24], [5.37, 1.01, 10.32], [5.35, 4.24, 10.34], [2.16, 4.17, 10.41], [4.87, 1.07, 12.18], [2.69, 1.0, 12.22], [2.7, 4.24, 12.26], [4.57, 4.1, 12.34], [1.89, 2.76, 13.1], [0.01, 2.63, 13.18], [0.0, 5.87, 13.22], [2.19, 5.8, 13.26], [4.87, 2.69, 15.03], [2.69, 2.63, 15.07], [2.7, 5.87, 15.12], [4.57, 5.73, 15.19], [1.89, 4.39, 15.96], [0.01, 4.26, 16.03], [0.0, 0.86, 16.08], [2.19, 0.8, 16.12], [4.87, 4.32, 17.89], [2.69, 4.26, 17.93], [2.7, 0.86, 17.97], [4.57, 0.73, 18.05], [1.89, 6.02, 18.81], [0.01, 5.89, 18.89], [0.0, 2.49, 18.93], [2.19, 2.43, 18.97], [4.85, 5.98, 20.77], [2.66, 5.89, 20.8], [2.69, 2.47, 20.84], [4.58, 2.36, 20.92], [1.89, 1.0, 21.7], [0.01, 0.84, 21.71], [5.35, 4.16, 21.74], [2.16, 4.03, 21.82], [4.81, 0.87, 23.56], [2.65, 0.69, 23.67], [2.64, 4.11, 23.68], [4.52, 3.96, 23.77], [1.85, 2.59, 24.56], [0.04, 2.45, 24.25], [5.25, 5.73, 24.65], [2.08, 5.77, 24.39], [4.82, 11.07, 6.62], [2.78, 11.0, 6.65], [2.8, 7.62, 6.92], [4.52, 7.46, 6.61], [1.85, 12.76, 7.35], [5.33, 12.66, 7.42], [5.32, 9.2, 7.41], [2.12, 9.2, 7.58], [4.87, 12.71, 9.34], [2.69, 12.61, 9.41], [2.7, 9.25, 9.45], [4.57, 9.11, 9.47], [1.89, 7.75, 10.24], [5.37, 7.64, 10.32], [5.35, 10.87, 10.34], [2.16, 10.8, 10.41], [4.87, 7.7, 12.18], [2.69, 7.63, 12.22], [2.7, 10.87, 12.26], [4.57, 10.74, 12.34], [1.89, 9.4, 13.1], [0.01, 9.26, 13.18], [0.0, 12.5, 13.22], [2.19, 12.43, 13.26], [4.87, 9.33, 15.03], [2.69, 9.26, 15.07], [2.7, 12.5, 15.12], [4.57, 12.37, 15.19], [1.89, 11.03, 15.96], [0.01, 10.89, 16.03], [0.0, 7.5, 16.08], [2.19, 7.43, 16.12], [4.87, 10.96, 17.89], [2.69, 10.89, 17.93], [2.7, 7.5, 17.97], [4.57, 7.36, 18.05], [1.89, 12.66, 18.81], [0.01, 12.52, 18.89], [0.0, 9.13, 18.93], [2.19, 9.06, 18.97], [4.88, 12.57, 20.74], [2.71, 12.55, 20.73], [2.72, 9.13, 20.78], [4.6, 9.03, 20.94], [1.9, 7.67, 21.65], [0.03, 7.55, 21.78], [0.04, 10.79, 21.86], [2.21, 10.72, 21.66], [4.86, 7.63, 23.7], [2.69, 7.66, 23.62], [2.72, 10.77, 23.45], [4.57, 10.72, 23.84], [1.89, 9.41, 24.33], [0.08, 9.23, 24.64], [5.3, 12.49, 24.92], [2.05, 12.1, 24.59], [4.81, 3.8, 43.79], [0.87, 2.95, 43.79], [3.39, 2.95, 43.79], [2.13, 3.71, 43.2], [2.13, 5.22, 42.95], [4.82, 5.2, 42.83], [0.85, 6.23, 42.23], [3.41, 6.23, 42.23], [2.13, 2.96, 41.57], [4.81, 2.8, 41.41], [4.82, 4.34, 41.19], [0.7, 5.14, 40.63], [3.56, 5.14, 40.63], [2.13, 4.06, 40.07], [4.82, 1.86, 39.64], [0.87, 2.93, 39.04], [3.39, 2.92, 39.04], [2.14, 2.14, 38.37], [2.13, 5.0, 38.35], [4.82, 5.21, 38.13], [0.79, 4.06, 37.5], [3.47, 4.05, 37.5], [2.13, 2.9, 36.87], [4.81, 3.11, 36.65], [4.81, 5.97, 36.63], [0.71, 5.18, 35.96], [3.55, 5.19, 35.95], [2.13, 6.25, 35.35], [4.81, 4.04, 34.93], [0.87, 2.98, 34.33], [3.39, 2.97, 34.33], [2.12, 3.76, 33.66], [2.13, 5.32, 33.64], [4.81, 5.11, 33.41], [0.79, 6.27, 32.78], [3.47, 6.27, 32.78], [2.13, 3.0, 32.16], [4.82, 2.79, 31.93], [4.82, 4.35, 31.91], [0.71, 5.13, 31.24], [3.55, 5.14, 31.24], [2.14, 4.08, 30.65], [4.81, 1.84, 30.22], [0.88, 2.9, 29.67], [3.4, 2.91, 29.66], [2.14, 2.13, 29.03], [2.14, 5.0, 28.94], [4.83, 5.17, 28.8], [0.76, 4.03, 28.12], [3.53, 4.03, 28.1], [2.14, 2.97, 27.53], [4.84, 3.04, 27.32], [4.83, 5.97, 27.37], [0.72, 5.24, 26.65], [3.64, 5.21, 26.64], [2.21, 6.03, 26.22], [4.81, 12.65, 43.79], [0.87, 11.8, 43.79], [3.39, 11.8, 43.79], [2.13, 12.56, 43.2], [2.13, 0.79, 42.95], [4.82, 0.77, 42.83], [0.85, 1.81, 42.23], [3.41, 1.81, 42.23], [2.13, 11.8, 41.57], [4.81, 11.65, 41.41], [4.82, 13.19, 41.19], [0.7, 0.71, 40.63], [3.56, 0.71, 40.63], [2.13, 12.91, 40.07], [4.82, 10.71, 39.64], [0.87, 11.77, 39.04], [3.39, 11.77, 39.04], [2.14, 10.98, 38.37], [2.13, 0.58, 38.35], [4.82, 0.78, 38.13], [0.79, 12.9, 37.5], [3.47, 12.9, 37.5], [2.13, 11.75, 36.87], [4.81, 11.96, 36.65], [4.81, 1.55, 36.63], [0.71, 0.76, 35.96], [3.55, 0.77, 35.95], [2.13, 1.83, 35.35], [4.81, 12.89, 34.93], [0.87, 11.82, 34.33], [3.39, 11.82, 34.33], [2.12, 12.6, 33.66], [2.13, 0.9, 33.64], [4.81, 0.69, 33.41], [0.79, 1.84, 32.78], [3.47, 1.84, 32.78], [2.13, 11.84, 32.16], [4.82, 11.63, 31.93], [4.82, 13.2, 31.91], [0.71, 0.71, 31.24], [3.55, 0.71, 31.24], [2.14, 12.9, 30.61], [4.81, 10.7, 30.2], [0.86, 11.76, 29.61], [3.39, 11.76, 29.58], [2.12, 10.98, 28.92], [2.11, 0.58, 28.89], [4.79, 0.74, 28.69], [0.75, 12.88, 28.05], [3.45, 12.89, 27.98], [2.09, 11.76, 27.42], [4.8, 11.95, 27.13], [4.78, 1.53, 27.2], [0.69, 0.82, 26.49], [3.49, 0.86, 26.51], [2.1, 1.85, 26.22], [4.81, 8.22, 43.79], [0.87, 7.37, 43.79], [3.39, 7.38, 43.79], [2.13, 8.14, 43.2], [2.13, 9.64, 42.95], [4.82, 9.62, 42.83], [0.85, 10.65, 42.23], [3.41, 10.65, 42.23], [2.13, 7.38, 41.57], [4.81, 7.23, 41.41], [4.82, 8.76, 41.19], [0.7, 9.56, 40.63], [3.56, 9.56, 40.63], [2.13, 8.48, 40.07], [4.82, 6.28, 39.64], [0.87, 7.35, 39.04], [3.39, 7.34, 39.04], [2.14, 6.56, 38.37], [2.13, 9.42, 38.35], [4.82, 9.63, 38.13], [0.79, 8.48, 37.5], [3.47, 8.48, 37.5], [2.13, 7.33, 36.87], [4.81, 7.53, 36.65], [4.81, 10.39, 36.63], [0.71, 9.61, 35.96], [3.55, 9.61, 35.95], [2.13, 10.67, 35.35], [4.81, 8.46, 34.93], [0.87, 7.4, 34.33], [3.39, 7.4, 34.33], [2.12, 8.18, 33.66], [2.13, 9.74, 33.64], [4.81, 9.54, 33.41], [0.79, 10.69, 32.78], [3.47, 10.69, 32.78], [2.13, 7.42, 32.16], [4.82, 7.21, 31.93], [4.82, 8.77, 31.91], [0.71, 9.55, 31.24], [3.55, 9.56, 31.24], [2.13, 8.5, 30.61], [4.81, 6.3, 30.24], [0.87, 7.35, 29.62], [3.39, 7.35, 29.61], [2.14, 6.56, 29.0], [2.11, 9.41, 28.89], [4.82, 9.64, 28.69], [0.75, 8.47, 28.03], [3.49, 8.49, 28.0], [2.13, 7.37, 27.39], [4.82, 7.49, 27.29], [4.74, 10.39, 27.19], [0.61, 9.7, 26.44], [3.5, 9.67, 26.57], [2.14, 10.58, 25.94]], "relaxed_positions_A": [[4.82, 4.43, 6.62], [2.78, 4.37, 6.65], [2.8, 0.99, 6.92], [4.52, 0.83, 6.61], [1.85, 6.12, 7.35], [5.33, 6.02, 7.42], [5.32, 2.57, 7.41], [2.12, 2.56, 7.58], [4.87, 6.08, 9.34], [2.69, 5.98, 9.41], [2.7, 2.61, 9.45], [4.57, 2.47, 9.47], [1.89, 1.12, 10.24], [5.37, 1.01, 10.32], [5.35, 4.24, 10.34], [2.16, 4.17, 10.41], [4.87, 1.07, 12.18], [2.69, 1.0, 12.22], [2.7, 4.24, 12.26], [4.57, 4.1, 12.34], [1.89, 2.76, 13.1], [0.01, 2.63, 13.18], [0.0, 5.87, 13.22], [2.19, 5.8, 13.26], [4.87, 2.69, 15.03], [2.69, 2.63, 15.07], [2.7, 5.87, 15.12], [4.57, 5.73, 15.19], [1.89, 4.39, 15.96], [0.01, 4.26, 16.03], [0.0, 0.86, 16.08], [2.19, 0.8, 16.12], [4.87, 4.32, 17.89], [2.69, 4.26, 17.93], [2.7, 0.86, 17.97], [4.57, 0.73, 18.05], [1.89, 6.02, 18.81], [0.01, 5.89, 18.89], [0.0, 2.49, 18.93], [2.19, 2.43, 18.97], [4.85, 5.98, 20.77], [2.66, 5.9, 20.81], [2.69, 2.48, 20.84], [4.57, 2.35, 20.92], [1.89, 1.01, 21.7], [0.01, 0.84, 21.72], [5.35, 4.15, 21.76], [2.16, 4.03, 21.82], [4.81, 0.87, 23.57], [2.65, 0.7, 23.69], [2.63, 4.11, 23.69], [4.51, 3.96, 23.79], [1.84, 2.59, 24.56], [0.03, 2.44, 24.3], [5.22, 5.73, 24.68], [2.07, 5.77, 24.39], [4.82, 11.07, 6.62], [2.78, 11.0, 6.65], [2.8, 7.62, 6.92], [4.52, 7.46, 6.61], [1.85, 12.76, 7.35], [5.33, 12.66, 7.42], [5.32, 9.2, 7.41], [2.12, 9.2, 7.58], [4.87, 12.71, 9.34], [2.69, 12.61, 9.41], [2.7, 9.25, 9.45], [4.57, 9.11, 9.47], [1.89, 7.75, 10.24], [5.37, 7.64, 10.32], [5.35, 10.87, 10.34], [2.16, 10.8, 10.41], [4.87, 7.7, 12.18], [2.69, 7.63, 12.22], [2.7, 10.87, 12.26], [4.57, 10.74, 12.34], [1.89, 9.4, 13.1], [0.01, 9.26, 13.18], [0.0, 12.5, 13.22], [2.19, 12.43, 13.26], [4.87, 9.33, 15.03], [2.69, 9.26, 15.07], [2.7, 12.5, 15.12], [4.57, 12.37, 15.19], [1.89, 11.03, 15.96], [0.01, 10.89, 16.03], [0.0, 7.5, 16.08], [2.19, 7.43, 16.12], [4.87, 10.96, 17.89], [2.69, 10.89, 17.93], [2.7, 7.5, 17.97], [4.57, 7.36, 18.05], [1.89, 12.66, 18.81], [0.01, 12.52, 18.89], [0.0, 9.13, 18.93], [2.19, 9.06, 18.97], [4.88, 12.57, 20.73], [2.72, 12.56, 20.74], [2.71, 9.13, 20.79], [4.59, 9.02, 20.94], [1.89, 7.68, 21.64], [0.02, 7.55, 21.79], [0.05, 10.79, 21.88], [2.21, 10.72, 21.66], [4.86, 7.62, 23.71], [2.68, 7.67, 23.63], [2.71, 10.77, 23.46], [4.56, 10.73, 23.85], [1.87, 9.42, 24.33], [0.07, 9.24, 24.65], [5.29, 12.5, 24.95], [2.04, 12.11, 24.58], [4.81, 3.8, 43.8], [0.87, 2.95, 43.8], [3.39, 2.96, 43.8], [2.13, 3.72, 43.21], [2.13, 5.22, 42.96], [4.81, 5.2, 42.84], [0.85, 6.23, 42.24], [3.41, 6.23, 42.24], [2.13, 2.96, 41.58], [4.81, 2.81, 41.42], [4.81, 4.34, 41.2], [0.7, 5.14, 40.64], [3.56, 5.14, 40.64], [2.13, 4.06, 40.08], [4.82, 1.86, 39.65], [0.86, 2.93, 39.05], [3.39, 2.92, 39.05], [2.14, 2.14, 38.38], [2.13, 5.0, 38.36], [4.82, 5.21, 38.14], [0.79, 4.06, 37.51], [3.47, 4.06, 37.51], [2.12, 2.91, 36.88], [4.81, 3.11, 36.66], [4.81, 5.97, 36.64], [0.71, 5.19, 35.97], [3.55, 5.19, 35.96], [2.13, 6.25, 35.36], [4.81, 4.04, 34.94], [0.87, 2.98, 34.34], [3.39, 2.98, 34.34], [2.12, 3.76, 33.67], [2.13, 5.32, 33.65], [4.81, 5.12, 33.42], [0.79, 6.27, 32.79], [3.47, 6.27, 32.79], [2.13, 3.0, 32.17], [4.81, 2.79, 31.94], [4.82, 4.35, 31.92], [0.71, 5.13, 31.25], [3.55, 5.14, 31.25], [2.13, 4.08, 30.66], [4.81, 1.84, 30.23], [0.87, 2.91, 29.67], [3.4, 2.91, 29.66], [2.14, 2.13, 29.04], [2.14, 5.01, 28.94], [4.83, 5.17, 28.8], [0.76, 4.03, 28.13], [3.53, 4.03, 28.11], [2.14, 2.98, 27.54], [4.84, 3.05, 27.31], [4.83, 5.97, 27.38], [0.73, 5.25, 26.67], [3.64, 5.22, 26.63], [2.21, 6.03, 26.22], [4.81, 12.65, 43.8], [0.87, 11.8, 43.8], [3.39, 11.8, 43.8], [2.13, 12.56, 43.21], [2.13, 0.8, 42.96], [4.81, 0.78, 42.84], [0.85, 1.81, 42.24], [3.41, 1.81, 42.24], [2.13, 11.8, 41.58], [4.81, 11.65, 41.42], [4.81, 13.19, 41.2], [0.7, 0.72, 40.64], [3.56, 0.71, 40.64], [2.13, 12.91, 40.08], [4.82, 10.71, 39.65], [0.86, 11.77, 39.05], [3.39, 11.77, 39.05], [2.14, 10.99, 38.38], [2.13, 0.58, 38.36], [4.82, 0.79, 38.14], [0.79, 12.9, 37.51], [3.47, 12.9, 37.51], [2.12, 11.75, 36.88], [4.81, 11.96, 36.66], [4.81, 1.55, 36.64], [0.71, 0.76, 35.97], [3.55, 0.77, 35.96], [2.13, 1.83, 35.36], [4.81, 12.89, 34.94], [0.87, 11.83, 34.34], [3.39, 11.82, 34.34], [2.12, 12.61, 33.67], [2.13, 0.9, 33.65], [4.81, 0.69, 33.42], [0.79, 1.85, 32.79], [3.47, 1.85, 32.79], [2.13, 11.84, 32.17], [4.81, 11.64, 31.94], [4.82, 13.2, 31.92], [0.71, 0.71, 31.25], [3.55, 0.72, 31.25], [2.13, 12.91, 30.63], [4.8, 10.7, 30.22], [0.86, 11.77, 29.61], [3.39, 11.77, 29.58], [2.12, 10.98, 28.93], [2.11, 0.58, 28.9], [4.79, 0.74, 28.69], [0.75, 12.88, 28.07], [3.45, 12.9, 27.99], [2.09, 11.76, 27.42], [4.8, 11.96, 27.14], [4.78, 1.54, 27.21], [0.7, 0.82, 26.5], [3.5, 0.86, 26.51], [2.1, 1.85, 26.23], [4.81, 8.23, 43.8], [0.87, 7.38, 43.8], [3.39, 7.38, 43.8], [2.13, 8.14, 43.21], [2.13, 9.64, 42.96], [4.81, 9.62, 42.84], [0.85, 10.66, 42.24], [3.41, 10.66, 42.24], [2.13, 7.38, 41.58], [4.81, 7.23, 41.42], [4.81, 8.77, 41.2], [0.7, 9.56, 40.64], [3.56, 9.56, 40.64], [2.13, 8.49, 40.08], [4.82, 6.29, 39.65], [0.86, 7.35, 39.05], [3.39, 7.35, 39.05], [2.14, 6.56, 38.38], [2.13, 9.43, 38.36], [4.82, 9.63, 38.14], [0.79, 8.48, 37.51], [3.47, 8.48, 37.51], [2.12, 7.33, 36.88], [4.81, 7.54, 36.66], [4.81, 10.4, 36.64], [0.71, 9.61, 35.97], [3.55, 9.62, 35.96], [2.13, 10.68, 35.36], [4.81, 8.47, 34.94], [0.87, 7.4, 34.34], [3.39, 7.4, 34.34], [2.12, 8.18, 33.67], [2.13, 9.75, 33.65], [4.81, 9.54, 33.42], [0.79, 10.69, 32.79], [3.47, 10.69, 32.79], [2.13, 7.42, 32.17], [4.81, 7.21, 31.94], [4.82, 8.78, 31.92], [0.71, 9.56, 31.25], [3.55, 9.56, 31.25], [2.13, 8.5, 30.63], [4.81, 6.3, 30.25], [0.87, 7.35, 29.62], [3.39, 7.36, 29.61], [2.13, 6.56, 29.01], [2.11, 9.42, 28.89], [4.82, 9.64, 28.69], [0.75, 8.47, 28.04], [3.48, 8.49, 28.0], [2.12, 7.38, 27.38], [4.82, 7.49, 27.29], [4.74, 10.39, 27.19], [0.61, 9.7, 26.44], [3.5, 9.68, 26.57], [2.14, 10.58, 25.96]], "largest_force_eV_per_A": 0.07}, "run_times": ["structure search with the learned potential PET-MAD and D3 (280 atoms): 892 s on 16 vCPUs (AMD EPYC).", "r²SCAN+rVV10 potentials and edges of a bulk crystal in our DFT code, 2 runs (8 to 28 atoms): 4 to 5 s each on 16 vCPUs (AMD EPYC).", "HSE06 band edges of a bulk crystal in our DFT code, 2 runs (8 to 28 atoms): 9 to 11 s each on 16 vCPUs (AMD EPYC).", "r²SCAN+rVV10 relaxation of a slab in our DFT code, 3 runs (112 to 280 atoms): 91 to 1,201 s each on 16 vCPUs (AMD EPYC, Intel Xeon).", "r²SCAN+rVV10 single point of a slab in our DFT code, 3 runs (112 to 280 atoms): 54 to 507 s each on 16 vCPUs (AMD EPYC, Intel Xeon)."]}